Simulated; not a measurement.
{"series": "Wet etching by NH₂O⁻, with 3 further water molecules: Si–GeH₃, with H or GeH₃ on the centre", "what_changes": "the number of GeH₃ groups on the centre", "about": "These values are gathered from the members' own records, and the series may have further members that aren't given here. A pair of members is compared in the methods that have both. The methods disagree on it if two put it in opposite orders, each by more than any stated margin, and it's otherwise too close to tell if one is within that margin. Signs are counted likewise. A percentage is null where the mean size is within the margin. Agreement between methods doesn't show that they're right.", "quantities": [{"quantity": "the free-energy barrier at 25 °C, in kJ/mol, as the largest rise from the separate reactants, their complex or an intermediate", "methods_and_checks": ["Each cluster is a free molecule, whose name gives the bond that breaks after a dash, or as atoms 1 and 2 of its SMILES, and one step's rate isn't a film's etch rate. The functionals' values are def2-TZVPD single points by PySCF 2.15.1, in SMD water unless another continuum is named, on B3LYP-D4's structures, which a learned potential proposed, and with B3LYP-D4's vibrations. Any CCSD(T) is Psi4 1.11's DLPNO, with MP2's correction to the basis limit and ωB97M-V's solvation. The separate reactants are the cluster alone, and the etchant with its waters, each at 1 mol/L but for water, which is pure. Every method's barrier is along the path whose top is the lowest found by ωB97M-V, though it may start from a minimum beside that path, and every method's highest free energy is on that same path, which needn't be the lowest by the other methods. These calculations missed their check against measurements. ωB97M-V's barriers are 13 kJ/mol (17%) off on average for molecules in water, and order 49 of 53 clearly different pairs rightly, but its differences are about as far off as the measured ones are large. Against films' etch rates it's 27 kJ/mol (30%) off for Si, Ge and their compounds, and 44 (54%) too low for metals' oxides. It orders only 24 of 35 clear pairs of films rightly, and wrongly makes nitride faster than silica in dilute HF, and Ge slower than Si in H₂O₂."], "members": [{"member": "SiH₃–GeH₃", "note": "Associative.", "ωB97M-V": 52.4, "PBE0-D3(BJ)": 57.9, "r²SCAN-D4": 48.4, "LC-ωPBE-D3(BJ)": 66.0, "CCSD(T)": 57.7, "ωB97M-V in C-PCM": 48.7}, {"member": "SiH₂(GeH₃)–GeH₃", "note": "Associative.", "ωB97M-V": 41.3, "PBE0-D3(BJ)": 51.4, "r²SCAN-D4": 41.1, "LC-ωPBE-D3(BJ)": 56.3, "ωB97M-V in C-PCM": 43.6}, {"member": "SiH(GeH₃)₂–GeH₃", "note": "Associative.", "ωB97M-V": 69.3, "PBE0-D3(BJ)": 78.6, "r²SCAN-D4": 67.6, "LC-ωPBE-D3(BJ)": 86.1, "ωB97M-V in C-PCM": 61.8}, {"member": "Si(GeH₃)₃–GeH₃", "note": "Associative.", "ωB97M-V": 78.8, "PBE0-D3(BJ)": 88.7, "r²SCAN-D4": 76.7, "LC-ωPBE-D3(BJ)": 96.4, "ωB97M-V in C-PCM": 71.1}], "agreement": {"margin": 4.0, "all methods": {"on_each_member's_sign": {"agree": 4, "disagree": 0}, "on_each_pair's_order": {"agree": 6, "disagree": 0}}, "PBE0-D3(BJ) against ωB97M-V": {"on_each_member's_sign": {"agree": 4, "disagree": 0}, "on_each_pair's_order": {"agree": 6, "disagree": 0}, "mean_difference": 8.7, "mean_absolute_difference_as_percent_of_the_mean_size": 14.4, "mean_absolute_difference_in_changes_between_members_as_percent_of_their_mean_size": 11.1}, "r²SCAN-D4 against ωB97M-V": {"on_each_member's_sign": {"agree": 4, "disagree": 0}, "on_each_pair's_order": {"agree": 6, "disagree": 0}, "mean_difference": -2.0, "mean_absolute_difference_as_percent_of_the_mean_size": 3.3, "mean_absolute_difference_in_changes_between_members_as_percent_of_their_mean_size": 9.1}, "LC-ωPBE-D3(BJ) against ωB97M-V": {"on_each_member's_sign": {"agree": 4, "disagree": 0}, "on_each_pair's_order": {"agree": 6, "disagree": 0}, "mean_difference": 15.8, "mean_absolute_difference_as_percent_of_the_mean_size": 26.1, "mean_absolute_difference_in_changes_between_members_as_percent_of_their_mean_size": 10.7}, "ωB97M-V in C-PCM against ωB97M-V": {"on_each_member's_sign": {"agree": 4, "disagree": 0}, "on_each_pair's_order": {"agree": 6, "disagree": 0}, "mean_difference": -4.15, "mean_absolute_difference_as_percent_of_the_mean_size": 8.8, "mean_absolute_difference_in_changes_between_members_as_percent_of_their_mean_size": 26.1}}}, {"quantity": "the path's highest free energy above the separate reactants at 25 °C, in kJ/mol", "methods_and_checks": ["Each cluster is a free molecule, whose name gives the bond that breaks after a dash, or as atoms 1 and 2 of its SMILES, and one step's rate isn't a film's etch rate. The functionals' values are def2-TZVPD single points by PySCF 2.15.1, in SMD water unless another continuum is named, on B3LYP-D4's structures, which a learned potential proposed, and with B3LYP-D4's vibrations. Any CCSD(T) is Psi4 1.11's DLPNO, with MP2's correction to the basis limit and ωB97M-V's solvation. The separate reactants are the cluster alone, and the etchant with its waters, each at 1 mol/L but for water, which is pure. Every method's barrier is along the path whose top is the lowest found by ωB97M-V, though it may start from a minimum beside that path, and every method's highest free energy is on that same path, which needn't be the lowest by the other methods. These calculations missed their check against measurements. ωB97M-V's barriers are 13 kJ/mol (17%) off on average for molecules in water, and order 49 of 53 clearly different pairs rightly, but its differences are about as far off as the measured ones are large. Against films' etch rates it's 27 kJ/mol (30%) off for Si, Ge and their compounds, and 44 (54%) too low for metals' oxides. It orders only 24 of 35 clear pairs of films rightly, and wrongly makes nitride faster than silica in dilute HF, and Ge slower than Si in H₂O₂."], "members": [{"member": "SiH₃–GeH₃", "ωB97M-V": 52.4, "PBE0-D3(BJ)": 57.9, "r²SCAN-D4": 48.4, "LC-ωPBE-D3(BJ)": 66.0, "CCSD(T)": 57.7, "ωB97M-V in C-PCM": 48.7}, {"member": "SiH₂(GeH₃)–GeH₃", "ωB97M-V": 41.3, "PBE0-D3(BJ)": 51.4, "r²SCAN-D4": 41.1, "LC-ωPBE-D3(BJ)": 56.3, "ωB97M-V in C-PCM": 43.6}, {"member": "SiH(GeH₃)₂–GeH₃", "ωB97M-V": 69.3, "PBE0-D3(BJ)": 78.6, "r²SCAN-D4": 67.6, "LC-ωPBE-D3(BJ)": 86.1, "ωB97M-V in C-PCM": 61.8}, {"member": "Si(GeH₃)₃–GeH₃", "ωB97M-V": 78.8, "PBE0-D3(BJ)": 88.7, "r²SCAN-D4": 76.7, "LC-ωPBE-D3(BJ)": 96.4, "ωB97M-V in C-PCM": 71.1}], "agreement": {"margin": 4.0, "all methods": {"on_each_member's_sign": {"agree": 4, "disagree": 0}, "on_each_pair's_order": {"agree": 6, "disagree": 0}}, "PBE0-D3(BJ) against ωB97M-V": {"on_each_member's_sign": {"agree": 4, "disagree": 0}, "on_each_pair's_order": {"agree": 6, "disagree": 0}, "mean_difference": 8.7, "mean_absolute_difference_as_percent_of_the_mean_size": 14.4, "mean_absolute_difference_in_changes_between_members_as_percent_of_their_mean_size": 11.1}, "r²SCAN-D4 against ωB97M-V": {"on_each_member's_sign": {"agree": 4, "disagree": 0}, "on_each_pair's_order": {"agree": 6, "disagree": 0}, "mean_difference": -2.0, "mean_absolute_difference_as_percent_of_the_mean_size": 3.3, "mean_absolute_difference_in_changes_between_members_as_percent_of_their_mean_size": 9.1}, "LC-ωPBE-D3(BJ) against ωB97M-V": {"on_each_member's_sign": {"agree": 4, "disagree": 0}, "on_each_pair's_order": {"agree": 6, "disagree": 0}, "mean_difference": 15.8, "mean_absolute_difference_as_percent_of_the_mean_size": 26.1, "mean_absolute_difference_in_changes_between_members_as_percent_of_their_mean_size": 10.7}, "ωB97M-V in C-PCM against ωB97M-V": {"on_each_member's_sign": {"agree": 4, "disagree": 0}, "on_each_pair's_order": {"agree": 6, "disagree": 0}, "mean_difference": -4.15, "mean_absolute_difference_as_percent_of_the_mean_size": 8.8, "mean_absolute_difference_in_changes_between_members_as_percent_of_their_mean_size": 26.1}}}]}